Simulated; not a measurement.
{"material": "P6₃/mmc Ru(10-10) on F-43m TaRuSb(110)", "family": "metals on semiconductors and insulators", "design": {"substrate": "TaRuSb", "film": "Ru", "fit": 1}, "method": "One abrupt interface between two stoichiometric slabs in vacuum, at 0 K, with the film strained to the substrate. Indices are on the axes of each space group's standard setting. Each crystal was relaxed beforehand in r²SCAN+rVV10 in VASP. The learned potential PET-MAD ranked its faces and endings, and with D3 chose the arrangement, and but for magnetic metals and some other magnets set the film's thinning and inner displacements and each slab's far face, which DFT holds as they are. r²SCAN+rVV10 in our DFT code (PAW, 480 eV, dipole correction) relaxed up to 6 Å on each side of the interface, and the same atoms of each slab alone, for up to three pairs of endings. The values are those of the pair with the highest work of separation less the cost of its two cuts, which is the potential's less what the bare slabs gain in DFT. Band edges are those of the unstrained bulk crystals in HSE06, plus any spin–orbit shift from r²SCAN in VASP, lined up by the atoms' potentials in each slab's middle, and followed to the interface along any field there.", "check_against_measurements": {"summary": "The barriers were compared with published measurements on 249 pairs, whatever face was measured and with a pair's two barriers related by its measured gap, and were 0.45 eV off for electrons and 0.53 for holes (root mean square), with the largest misses on wide gaps. Their differences between two substrates under one metal beat predicting none, though for electrons only narrowly without the gaps of over 5 eV, but those between two metals on one substrate didn't: they were 0.44 eV off against 0.38, though 70% of those measured at 0.2 eV or more had the right sign. The works were compared with those of 62 pairs, mostly from liquid drops on ceramics or glass and then raised by 28% (the median by which the solid metals' calculated surface energies exceed their liquids' measured surface tensions), and were 0.76 J/m² too high on average, most of all on nitrides, SiC and diamond, and their differences were worse than predicting none (1.04 against 0.54 J/m²). The dipole is unchecked. Where two metals' barriers were calculated to differ by 0.65 eV or more, the measured difference was typically a third of that, so a ranking of metals is the calculation's, and may not hold in real contacts. The 25 electron barriers that were calculated at 0.6 eV or less, with 1.5 eV or more for holes, were 0.5 eV too low on average. About a fifth of the library was added after this comparison: most of its magnets, ordered alloys and semimetals, every crystal of over 24 atoms, and those with Pr, Nd or a noble gas. Eleven electron barriers with those metals, seven of them Cr's, were then 0.77 eV off, or 0.43 without Cr on BN, which was 2.2 eV too low. Three more were stopped unfinished.", "properties": {"electron barrier": {"bar": "missed, with an error in a change of substrate of 0.63 eV, against a bar of 0.40 and 1.31 for predicting no change", "least_change_taken_as_resolved": "0.65 eV"}, "hole barrier": {"bar": "missed, with an error in a change of substrate of 0.80 eV, against a bar of 0.40 and 1.71 for predicting no change", "least_change_taken_as_resolved": "0.8 eV"}}, "failed": {"a barrier's change between two metals on one substrate": "an error of 0.44 eV, against a bar of 0.40 and 0.38 for predicting no change", "work of separation": "an error in a change of 1.04 J/m², against a bar of 0.45 and 0.54 for predicting no change"}}, "known_limit": "Against measurements of liquid metals on crystals with a gap, this method's works of separation did worse than predicting no change. They are those of ideal, clean faces, and can be many times the measured ones, above all on diamond, SiC and nitrides. Our DFT code often warns that a k-mesh, which is shifted off Γ, lacks the crystal's symmetry. For 107 bulk crystals with that warning, the HSE06 gaps were within 0.1 eV of VASP's. Its effect on the slabs is untested.", "warnings": ["Nothing tests how far the two crystals would react in time, or whether this interface could be grown. Other faces, endings or oxygen contents can give very different values."], "caution": "Some of these results are doubtful; see the notes after them.", "substrate": {"formula": "TaRuSb", "space_group": "F-43m", "lattice_lengths_A": [6.141, 6.141, 6.141], "face": "(110)", "cells_in_the_ending": 1, "outer_planes_before_relaxing": "TaRuSb, TaRuSb at 2.2 Å", "on_the_relaxed_bare_face": "each element's outermost atom lies at a depth of 0.0 Å for Sb, 0.4 Å for Ru and 0.4 Å for Ta", "hse06_gap_eV": 1.25, "r2scan_rvv10_gap_without_spin_orbit_coupling_eV": 0.86, "spin_orbit_coupling_included": true, "bare_ionisation_energy_eV": 4.77, "bare_electron_affinity_eV": 3.52}, "film": {"formula": "Ru", "space_group": "P6_3/mmc", "lattice_lengths_A": [2.699, 2.699, 4.267], "face": "(10-10)", "cells_in_the_ending": 1, "outer_planes_before_relaxing": "Ru, Ru at 0.8 Å, Ru at 2.3 Å", "note": "The lattice lengths are the unstrained crystal's, and the bare levels the strained film's.", "bare_work_function_eV": 4.9}, "fit": "7 cells of Ru(10-10) on 3 of TaRuSb(110), with [0001] along [1-10], in 80.0 Å² and 169 atoms; the film is strained by +1.8% and −2.5% in the plane and +0.5% along its normal", "values": {"electron_barrier_eV": 0.72, "hole_barrier_eV": 0.52, "work_of_separation_J_per_m2": 4.18, "shortest_distance_across_A": 2.45, "interface_dipole_eV": 0.66}, "standard_errors": {}, "definitions": {"electron_barrier_eV": "The substrate's conduction edge less the Fermi level.", "hole_barrier_eV": "The Fermi level less the substrate's valence edge.", "work_of_separation_J_per_m2": "The energy to part the interface into two relaxed slabs, with the film still strained.", "shortest_distance_across_A": "The shortest distance between an atom of the substrate and one of the film.", "interface_dipole_eV": "How far joining raises the film's levels against the substrate's, from where a common vacuum level puts them."}, "search": ["the learned potential PET-MAD, with D3's dispersion, relaxed 32 placings, and has a work of separation of 4.22 J/m² for this one", "TaRuSb ends, before relaxing and in one cell of its face, in TaRuSb, TaRuSb at 2.2 Å", "Ru ends, before relaxing and in one cell of its face, in Ru, Ru at 0.8 Å, Ru at 2.3 Å"], "other_endings": [], "bonding": "shortest distance across 2.45 Å (Ru–Ru, the film's atom first); contacts within 1.17 times their covalent radii and 0.7 Å of both atoms' shortest: Ru–Ru 10.0 per nm² at 2.45–3.13 Å, Ru–Ta 10.0 per nm² at 2.52–3.09 Å, Ru–Sb 11.3 per nm² at 2.56–3.16 Å", "structure": {"cell_A": [[4.342, 0.0, 0.0], [0.0, 18.422, 0.0], [0.0, 0.0, 48.0]], "symbols": "Ta Ru Sb Ta Ru Sb Ta Ru Sb Ta Ru Sb Ta Ru Sb Ta Ru Sb Ta Ru Sb Ta Ru Sb Ta Ru Sb Ta Ru Sb Ta Ru Sb Ta Ru Sb Ta Ru Sb Ta Ru Sb Ta Ru Sb Ta Ru Sb Ta Ru Sb Ta Ru Sb Ta Ru Sb Ta Ru Sb Ta Ru Sb Ta Ru Sb Ta Ru Sb Ta Ru Sb Ta Ru Sb Ta Ru Sb Ta Ru Sb Ta Ru Sb Ta Ru Sb Ta Ru Sb Ta Ru Sb Ta Ru Sb Ta Ru Sb Ru Ru Ru Ru Ru Ru Ru Ru Ru Ru Ru Ru Ru Ru Ru Ru Ru Ru Ru Ru Ru Ru Ru Ru Ru Ru Ru Ru Ru Ru Ru Ru Ru Ru Ru Ru Ru Ru Ru Ru Ru Ru Ru Ru Ru Ru Ru Ru Ru Ru Ru Ru Ru Ru Ru Ru Ru Ru Ru Ru Ru Ru Ru Ru Ru Ru Ru Ru Ru Ru", "substrate_atoms": 99, "positions_from_the_learned_potential_A": [[0.0, 18.42, 7.41], [2.18, 4.65, 7.41], [0.0, 2.97, 7.1], [2.17, 3.09, 9.38], [4.34, 1.5, 9.45], [2.17, 0.02, 9.51], [0.0, 18.41, 11.64], [2.17, 4.61, 11.63], [0.0, 3.07, 11.59], [2.17, 3.07, 13.78], [0.0, 1.54, 13.78], [2.17, 0.0, 13.78], [0.0, 0.0, 15.95], [2.17, 4.61, 15.95], [0.0, 3.07, 15.95], [2.17, 3.07, 18.12], [0.0, 1.54, 18.12], [2.17, 0.0, 18.12], [0.0, 0.0, 20.29], [2.17, 4.61, 20.29], [0.0, 3.07, 20.29], [2.17, 3.07, 22.46], [0.0, 1.54, 22.46], [2.17, 0.0, 22.46], [0.01, 0.01, 24.65], [2.18, 4.59, 24.61], [0.01, 3.07, 24.63], [2.21, 3.07, 26.79], [0.02, 1.53, 26.78], [2.18, 18.4, 26.83], [0.01, 18.35, 29.08], [2.29, 4.65, 28.89], [0.03, 2.98, 28.98], [0.0, 6.14, 7.41], [2.18, 10.79, 7.41], [0.0, 9.11, 7.1], [2.17, 9.23, 9.38], [4.34, 7.64, 9.45], [2.17, 6.16, 9.51], [0.0, 6.13, 11.64], [2.17, 10.75, 11.63], [0.0, 9.21, 11.59], [2.17, 9.21, 13.78], [0.0, 7.68, 13.78], [2.17, 6.14, 13.78], [0.0, 6.14, 15.95], [2.17, 10.75, 15.95], [0.0, 9.21, 15.95], [2.17, 9.21, 18.12], [0.0, 7.68, 18.12], [2.17, 6.14, 18.12], [0.0, 6.14, 20.29], [2.17, 10.75, 20.29], [0.0, 9.21, 20.29], [2.17, 9.21, 22.46], [0.0, 7.68, 22.46], [2.17, 6.14, 22.46], [0.0, 6.14, 24.62], [2.16, 10.73, 24.6], [4.33, 9.22, 24.61], [2.17, 9.2, 26.75], [0.0, 7.67, 26.75], [2.17, 6.15, 26.76], [0.0, 6.14, 28.96], [2.22, 10.69, 28.85], [4.28, 9.12, 28.95], [0.0, 12.28, 7.41], [2.18, 16.93, 7.41], [0.0, 15.25, 7.1], [2.17, 15.37, 9.38], [4.34, 13.78, 9.45], [2.17, 12.3, 9.51], [0.0, 12.27, 11.64], [2.17, 16.89, 11.63], [0.0, 15.35, 11.59], [2.17, 15.35, 13.78], [0.0, 13.82, 13.78], [2.17, 12.28, 13.78], [0.0, 12.28, 15.95], [2.17, 16.89, 15.95], [0.0, 15.35, 15.95], [2.17, 15.35, 18.12], [0.0, 13.82, 18.12], [2.17, 12.28, 18.12], [0.0, 12.28, 20.29], [2.17, 16.89, 20.29], [0.0, 15.35, 20.29], [2.17, 15.35, 22.46], [0.0, 13.82, 22.46], [2.17, 12.28, 22.46], [4.33, 12.27, 24.62], [2.17, 16.89, 24.62], [0.0, 15.36, 24.61], [2.19, 15.3, 26.73], [4.31, 13.79, 26.73], [2.13, 12.26, 26.78], [4.21, 12.28, 29.08], [2.3, 16.77, 28.88], [0.03, 15.27, 28.86], [3.58, 13.3, 40.9], [1.41, 11.99, 40.24], [3.59, 11.99, 38.71], [1.41, 10.67, 37.93], [3.58, 13.31, 36.35], [1.42, 11.99, 35.57], [3.6, 12.0, 33.96], [1.43, 10.67, 33.23], [3.65, 13.33, 31.67], [1.5, 12.01, 31.02], [3.58, 15.94, 40.9], [1.41, 14.62, 40.24], [3.59, 14.62, 38.71], [1.41, 13.31, 37.93], [3.58, 15.94, 36.35], [1.41, 14.62, 35.59], [3.58, 14.63, 34.02], [1.44, 13.33, 33.24], [3.54, 15.96, 31.68], [1.49, 14.64, 30.88], [3.58, 0.15, 40.9], [1.41, 17.25, 40.24], [3.59, 17.25, 38.71], [1.41, 15.94, 37.93], [3.58, 0.15, 36.35], [1.4, 17.25, 35.57], [3.56, 17.25, 34.0], [1.39, 15.91, 33.24], [3.51, 0.18, 31.73], [1.31, 17.29, 31.1], [3.58, 2.78, 40.9], [1.41, 1.46, 40.24], [3.59, 1.46, 38.71], [1.41, 0.15, 37.93], [3.58, 2.78, 36.35], [1.4, 1.46, 35.62], [3.55, 1.47, 34.04], [1.38, 0.18, 33.27], [3.5, 2.76, 31.75], [1.33, 1.45, 30.92], [3.58, 5.41, 40.9], [1.41, 4.09, 40.24], [3.59, 4.09, 38.71], [1.41, 2.78, 37.93], [3.58, 5.41, 36.35], [1.4, 4.1, 35.57], [3.56, 4.1, 34.01], [1.38, 2.76, 33.29], [3.56, 5.4, 31.69], [1.32, 4.07, 31.09], [3.58, 8.04, 40.9], [1.41, 6.73, 40.24], [3.59, 6.73, 38.71], [1.41, 5.41, 37.93], [3.58, 8.04, 36.35], [1.41, 6.73, 35.59], [3.59, 6.73, 33.99], [1.4, 5.43, 33.24], [3.65, 8.02, 31.66], [1.5, 6.7, 30.91], [3.58, 10.67, 40.9], [1.41, 9.36, 40.24], [3.59, 9.36, 38.71], [1.41, 8.04, 37.93], [3.58, 10.68, 36.35], [1.42, 9.36, 35.57], [3.61, 9.35, 33.99], [1.45, 8.03, 33.25], [3.63, 10.68, 31.67], [1.5, 9.35, 31.0]], "relaxed_positions_A": [[0.0, 18.42, 7.41], [2.18, 4.65, 7.41], [0.0, 2.97, 7.1], [2.17, 3.09, 9.38], [4.34, 1.5, 9.45], [2.17, 0.02, 9.51], [0.0, 18.41, 11.64], [2.17, 4.61, 11.63], [0.0, 3.07, 11.59], [2.17, 3.07, 13.78], [0.0, 1.54, 13.78], [2.17, 0.0, 13.78], [0.0, 0.0, 15.95], [2.17, 4.61, 15.95], [0.0, 3.07, 15.95], [2.17, 3.07, 18.12], [0.0, 1.54, 18.12], [2.17, 0.0, 18.12], [0.0, 0.0, 20.29], [2.17, 4.61, 20.29], [0.0, 3.07, 20.29], [2.17, 3.07, 22.46], [0.0, 1.54, 22.46], [2.17, 0.0, 22.46], [0.02, 0.02, 24.65], [2.18, 4.61, 24.63], [0.01, 3.08, 24.63], [2.21, 3.11, 26.81], [0.04, 1.57, 26.8], [2.22, 18.42, 26.82], [0.1, 18.42, 29.03], [2.25, 4.67, 28.94], [0.02, 3.03, 28.98], [0.0, 6.14, 7.41], [2.18, 10.79, 7.41], [0.0, 9.11, 7.1], [2.17, 9.23, 9.38], [4.34, 7.64, 9.45], [2.17, 6.16, 9.51], [0.0, 6.13, 11.64], [2.17, 10.75, 11.63], [0.0, 9.21, 11.59], [2.17, 9.21, 13.78], [0.0, 7.68, 13.78], [2.17, 6.14, 13.78], [0.0, 6.14, 15.95], [2.17, 10.75, 15.95], [0.0, 9.21, 15.95], [2.17, 9.21, 18.12], [0.0, 7.68, 18.12], [2.17, 6.14, 18.12], [0.0, 6.14, 20.29], [2.17, 10.75, 20.29], [0.0, 9.21, 20.29], [2.17, 9.21, 22.46], [0.0, 7.68, 22.46], [2.17, 6.14, 22.46], [-0.01, 6.16, 24.63], [2.16, 10.75, 24.62], [4.33, 9.22, 24.62], [2.16, 9.24, 26.79], [-0.02, 7.7, 26.78], [2.15, 6.16, 26.78], [-0.06, 6.19, 29.03], [2.21, 10.73, 28.92], [4.28, 9.15, 28.96], [0.0, 12.28, 7.41], [2.18, 16.93, 7.41], [0.0, 15.25, 7.1], [2.17, 15.37, 9.38], [4.34, 13.78, 9.45], [2.17, 12.3, 9.51], [0.0, 12.27, 11.64], [2.17, 16.89, 11.63], [0.0, 15.35, 11.59], [2.17, 15.35, 13.78], [0.0, 13.82, 13.78], [2.17, 12.28, 13.78], [0.0, 12.28, 15.95], [2.17, 16.89, 15.95], [0.0, 15.35, 15.95], [2.17, 15.35, 18.12], [0.0, 13.82, 18.12], [2.17, 12.28, 18.12], [0.0, 12.28, 20.29], [2.17, 16.89, 20.29], [0.0, 15.35, 20.29], [2.17, 15.35, 22.46], [0.0, 13.82, 22.46], [2.17, 12.28, 22.46], [4.33, 12.29, 24.64], [2.19, 16.9, 24.64], [0.02, 15.36, 24.62], [2.21, 15.35, 26.79], [4.33, 13.83, 26.78], [2.14, 12.28, 26.8], [4.21, 12.32, 29.12], [2.35, 16.85, 28.94], [0.07, 15.33, 28.91], [3.56, 13.28, 40.93], [1.39, 11.97, 40.26], [3.57, 11.97, 38.74], [1.39, 10.65, 37.96], [3.57, 13.28, 36.38], [1.41, 11.97, 35.59], [3.6, 11.97, 33.98], [1.41, 10.65, 33.26], [3.6, 13.29, 31.7], [1.49, 11.99, 31.02], [3.56, 15.91, 40.93], [1.39, 14.6, 40.26], [3.57, 14.6, 38.74], [1.39, 13.28, 37.96], [3.57, 15.92, 36.38], [1.4, 14.6, 35.61], [3.58, 14.6, 34.03], [1.41, 13.3, 33.29], [3.51, 15.92, 31.69], [1.46, 14.6, 30.94], [3.56, 0.12, 40.93], [1.39, 17.23, 40.26], [3.57, 17.23, 38.74], [1.39, 15.91, 37.96], [3.57, 0.13, 36.38], [1.39, 17.23, 35.59], [3.54, 17.23, 34.01], [1.36, 15.89, 33.28], [3.46, 0.14, 31.73], [1.25, 17.25, 31.1], [3.56, 2.76, 40.93], [1.39, 1.44, 40.26], [3.57, 1.44, 38.74], [1.39, 0.12, 37.96], [3.57, 2.76, 36.38], [1.38, 1.44, 35.63], [3.54, 1.44, 34.04], [1.36, 0.14, 33.28], [3.51, 2.73, 31.75], [1.3, 1.4, 30.92], [3.56, 5.39, 40.93], [1.39, 4.07, 40.26], [3.57, 4.07, 38.74], [1.39, 2.76, 37.96], [3.57, 5.39, 36.38], [1.39, 4.07, 35.6], [3.55, 4.07, 34.03], [1.37, 2.75, 33.3], [3.56, 5.38, 31.72], [1.29, 4.05, 31.11], [3.56, 8.02, 40.93], [1.39, 6.7, 40.26], [3.57, 6.7, 38.74], [1.39, 5.39, 37.96], [3.57, 8.02, 36.38], [1.41, 6.71, 35.61], [3.59, 6.71, 33.99], [1.4, 5.4, 33.27], [3.64, 7.98, 31.66], [1.5, 6.67, 30.95], [3.56, 10.65, 40.93], [1.39, 9.33, 40.26], [3.57, 9.33, 38.74], [1.39, 8.02, 37.96], [3.57, 10.65, 36.38], [1.42, 9.33, 35.59], [3.61, 9.33, 34.01], [1.42, 8.02, 33.27], [3.63, 10.66, 31.66], [1.51, 9.33, 31.01]], "largest_force_eV_per_A": 0.063}, "notes_on_the_results": {"warnings": ["Alone, the slab of TaRuSb has states deep in its gap, as a face that isn't fully reconstructed does. Its bare levels, the dipole and the work may therefore be far from a real surface's, and so may the line-up where the crystals hardly bond."]}, "run_times": ["structure search with the learned potential PET-MAD and D3 (169 atoms): 166 s on 16 vCPUs (Intel Xeon).", "r²SCAN+rVV10 potentials and edges of a bulk crystal in our DFT code (3 atoms): 5 s on 16 vCPUs (AMD EPYC).", "HSE06 band edges of a bulk crystal in our DFT code (3 atoms): 8 s on 16 vCPUs (AMD EPYC).", "r²SCAN+rVV10 relaxation of a slab in our DFT code, 3 runs (70 to 169 atoms): 190 to 1,275 s each on 16 vCPUs (Intel Xeon).", "r²SCAN+rVV10 single point of a slab in our DFT code (169 atoms): 278 s on 60 vCPUs (Intel Xeon).", "r²SCAN+rVV10 single point of a slab in our DFT code, 2 runs (70 to 99 atoms): 80 to 299 s each on 16 vCPUs (Intel Xeon)."]}